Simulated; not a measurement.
{"formula": "ScNiC", "space_group": "P4_2/mmc", "property": "plasma frequency and Fermi velocity", "method": {"name": "r²SCAN", "program": "The DFT code and BoltzTraP2 26.3.1", "known_error": "In our tests on 28 metals, its plasma frequencies missed the measured ones by 13% in the median and were mostly too high, most of all in the magnets Fe and FeSn, at 1.7 and 2.6 times the measured."}, "notes": ["BoltzTraP2 interpolated the bands from 581 irreducible k-points. The sums over the Fermi surface are at 300 K, without spin–orbit coupling. The plasma frequency is Drude's, unscreened. All electrons are taken to have one mean free path λ, which isn't calculated. Correlations that make electrons heavier are left out."], "values": {"plasma_frequency_eV": 3.68, "rms_fermi_velocity_1e5_m_per_s": 4.03, "resistivity_times_mean_free_path_1e-16_ohm_m2": 15.6, "lowest_plasma_frequency_eV": 0.84, "highest_plasma_frequency_eV": 4.47, "resistivity_times_mean_free_path_along_best_axis_1e-16_ohm_m2": 10.7, "resistivity_times_mean_free_path_along_worst_axis_1e-16_ohm_m2": 173}, "structure": {"cell": {"a": 3.534, "c": 6.234}, "sites": [["Sc", "2e", 0, 0, 0.25], ["Ni", "2b", 0.5, 0.5, 0], ["C", "2c", 0, 0.5, 0]], "relaxed_in": "r²SCAN", "starting_structure": "a guess, made by putting other elements into a structure that a learned potential had relaxed, and scaling its cell"}, "ground_state": {"method": "r²SCAN", "program": "dft", "energy_above_hull_meV_per_atom": 37, "magnetic_order": "none"}, "notes_on_the_results": {"notes": ["The plasma frequency is 4.47 eV in the ab plane and 0.84 along c, with a root mean square of 3.68. On their own k-mesh, these sums have 0.41 states per eV and atom at the Fermi level.", "The resistivity times λ is 10.7 × 10⁻¹⁶ Ω m² in the ab plane and 173 along c, with a harmonic mean of 15.6."]}, "run_times": {"this_property": ["r²SCAN single point with band energies, 4 runs (6 atoms, 576 k-points): from 9 s (bands at 105 k-points) to 23 s (bands at 320 k-points) on 4 vCPUs, summing to 62 s.", "r²SCAN single point with band energies (6 atoms, 576 k-points, bands at 581 k-points): 8 s on 16 vCPUs (AMD EPYC).", "BoltzTraP2, band interpolation and Boltzmann transport, 3 runs (6 atoms): from 4 s (4 bands, 252 irreducible k-points) to 7 s (4 bands, 581 irreducible k-points) on 4 vCPUs (AMD EPYC), summing to 16 s.", "Together these used 7.3 vCPU-minutes."]}}